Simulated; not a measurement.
{"series": "Pairs of Sc on a site of Hf with a defect on a site of Hf in monoclinic HfO2, at the charge +1", "what_changes": "the partner", "about": "These values are gathered from the members' own records, and the series may have further members that aren't given here. A pair of members is compared in the methods that have both. The methods disagree on it if two put it in opposite orders, each by more than any stated margin, and it's otherwise too close to tell if one is within that margin. Signs are counted likewise. A percentage is null where the mean size is within the margin. Agreement between methods doesn't show that they're right.", "quantities": [{"quantity": "the relaxation volume with the Fermi level tied to the conduction band's edge, in Å³", "methods_and_checks": ["Plane-wave PAW DFT, from supercells' stresses, with each method on its own lattice. Against measurements, and as a share of their mean size, HSE06 missed the volumes of 12 dopants in Si, Ge, GaAs and diamond by 20% on average, the pressure shifts of 16 levels in Si, Ge, GaAs and InP by 19%, and the traceless dipoles of 6 defects in Si and diamond by 26%, with every clear sign right. Most of those levels' shifts are largely the band's own. No other host was checked, and so no oxide or nitride."], "members": [{"member": "Nb on a site of Hf", "HSE06": -2.7, "DD-r²SCAN": -1.6, "HSEsol": -1.7}, {"member": "Ta on a site of Hf", "HSE06": -3.2, "DD-r²SCAN": -2.5, "HSEsol": -2.6}, {"member": "W on a site of Hf", "HSE06": -5.5, "DD-r²SCAN": -5.2, "r²SCAN": -5.1}], "agreement": {"margin": 0.7, "all methods": {"on_each_member's_sign": {"agree": 3, "disagree": 0}, "on_each_pair's_order": {"agree": 2, "disagree": 0, "too_close_to_tell": 1}}, "DD-r²SCAN against HSE06": {"on_each_member's_sign": {"agree": 3, "disagree": 0}, "on_each_pair's_order": {"agree": 2, "disagree": 0, "too_close_to_tell": 1}, "mean_difference": 0.7, "mean_absolute_difference_as_percent_of_the_mean_size": 18.4, "mean_absolute_difference_in_changes_between_members_as_percent_of_their_mean_size": 28.6}, "HSEsol against HSE06": {"on_each_member's_sign": {"agree": 2, "disagree": 0}, "on_each_pair's_order": {"agree": 0, "disagree": 0, "too_close_to_tell": 1}, "mean_difference": 0.8, "mean_absolute_difference_as_percent_of_the_mean_size": 27.1, "mean_absolute_difference_in_changes_between_members_as_percent_of_their_mean_size": null}}}]}